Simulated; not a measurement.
{"formula": "RbCeP2S6", "space_group": "P2_1/c", "property": "magnetic ground state among collinear orders", "method": {"name": "r²SCAN+rVV10", "program": "dft", "known_error": "On compounds of Ce, Yb and the actinides in our tests, it told rightly whether a magnet has a net moment or is an antiferromagnet in 29 of 41, and gave moments to 30 of 43 that have no magnetic order. Its competing phases and elements may have used any of our builds. Put on one zero, their energies agreed within 0.13 meV per atom in nine of ten, but about one magnetic run in fifty ended in another state."}, "notes": ["The moments are spins alone, and a site's is that within a sphere whose radius is about 0.4 of its atom's shortest bond.", "r²SCAN leaves the 4f electron of trivalent Ce at the Fermi level, which can make an insulator a metal. A partly filled 4f shell has several states in r²SCAN, and a calculation can end in one that is up to 0.1 eV per atom above the lowest.", "The moment on Ce is the spin alone, without the orbital moment, which opposes the spin and is usually larger."], "caution": "Some of these results are doubtful; see the notes after them.", "structure": {"cell": {"a": 12.224, "b": 7.477, "c": 11.408, "beta": 108.68}, "sites": [["Rb", "4e", 0.1195, 0.0783, 0.3692], ["Ce", "4e", 0.3556, 0.6047, 0.5998], ["P", "4e", 0.2181, 0.6234, 0.2762], ["P", "4e", 0.3317, 0.0996, 0.758], ["S", "4e", 0.1239, 0.529, 0.3771], ["S", "4e", 0.1386, 0.7148, 0.1036], ["S", "4e", 0.2302, 0.2153, 0.1467], ["S", "4e", 0.333, 0.69, 0.8697], ["S", "4e", 0.4112, 0.1864, 0.9335], ["S", "4e", 0.4471, 0.5208, 0.1874]], "relaxed_in": "r²SCAN+rVV10", "starting_structure": "a guess, made by putting other elements into another crystal's structure, and relaxing or resizing it with learned potentials"}, "values": {"magnetic_order": "ferromagnetic", "kind_of_order_is_decided_in_this_method": false, "net_moment_μB_per_formula_unit": 1.0, "magnetisation_T": 0.047, "site_moments_μB": {"Ce": 0.99}, "list_of_orders": [{"order": "spins opposed in all of the Ce–Ce pairs at 5.03 Å, half at 5.52 Å, half at 6.10 Å and all at 8.40 Å", "energy_meV_per_magnetic_atom": -5.6}, {"order": "spins opposed in none of the Ce–Ce pairs at 5.03 Å, half at 5.52 Å, half at 6.10 Å and all at 8.40 Å", "energy_meV_per_magnetic_atom": -4.7}, {"order": "spins opposed in all of the Ce–Ce pairs at 5.03 Å, half at 5.52 Å, half at 6.10 Å and none at 8.40 Å", "energy_meV_per_magnetic_atom": -4.6}, {"order": "spins opposed in all of the Ce–Ce pairs at 5.03 Å, all at 5.52 Å, none at 6.10 Å and none at 8.40 Å", "energy_meV_per_magnetic_atom": -3.5}, {"order": "spins opposed in all of the Ce–Ce pairs at 5.03 Å, none at 5.52 Å, all at 6.10 Å and none at 8.40 Å", "energy_meV_per_magnetic_atom": -1.3}, {"order": "parallel spins", "energy_meV_per_magnetic_atom": 0}]}, "ground_state": {"method": "r²SCAN+rVV10", "program": "dft", "energy_above_hull_meV_per_atom": 0}, "notes_on_the_results": {"notes": ["By their coarse meshes of k-points, the list's energies can be several meV off.", "The magnetic order is undecided, since the lowest states are too close to rank with confidence. One of them has a net moment of 0.5 μB per formula unit, and the values are for another. The pairs that S bridges at over 140° are Ce–S–Ce at 6.10 Å (158°).", "This is the lowest state found from 14 collinear starts. The list's distances and energies, per Ce, are from rougher runs with fewer k-points, on the structure relaxed from parallel spins. With the full k-points, and relaxed only where that promised a gain, the best other state lies 0.2 meV per Ce higher. The list leaves out further states, from −2.2 up.", "Beside the open 4f shell of trivalent Ce, the gap in r²SCAN+rVV10 usually opens at the 4f levels, and one of this size was typically a third of HSE06's in our tests."]}}